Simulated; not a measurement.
{"film": "amorphous In–Ga–Zn oxide (In:Ga:Zn = 3:1:1)", "defect": "an oxygen vacancy", "series": "Oxygen vacancies in amorphous In–Ga–Zn oxide (In:Ga:Zn = 3:1:1), from site to site", "method": "Plane-wave PAW DFT in our DFT code, at the one k-point (¼, ¼, ¼) and at the film's own fixed lattice. r²SCAN found the structures, with the middle of a smooth cutoff at 330 eV in the searches and then at 540 eV. HSE06, DD-PBE0 and HISS are single points at those structures, at 510 eV. DD-PBE0 has 1/ε∞ = 0.26 of exact exchange, by the film's calculated ε∞, and HISS is a double range-separated hybrid. An even number of electrons was relaxed without spin, and then tested for a lower magnetic state in r²SCAN, but in the hybrids only at saddles with a narrow gap. \"HSE06, relaxed\" is no single point, but has each structure converged again in HSE06. At each charge DFT relaxed starting structures about the site, and for a full shell that stayed there a learned potential proposed more. The lowest form at the site was taken, which needn't be the lowest in the cell. Where hops were searched, it then settled, step by step, into any lower minimum that it reaches with its electrons kept, either over less than 0.2 eV or, if that minimum is no hop away, by a way no higher than its lowest hop. Values are for the settled form unless they say otherwise. A vacancy lies at that O site of the perfect film which is left over when all O are matched to those by the least movement, so it can move while trapped electrons stay on some of the same metals. An ionised one often settles at another site, and its main level then includes that move. Annealing, which wasn't done, would let an ionised one find lower sites and the glass close up further about it, and so raise its levels. A hop moves an O or H by over 1.5 Å to another site, or changes what an H is bonded to. It keeps any trapped electrons at every minimum and saddle on its way, and in r²SCAN has a barrier back of at least 0.15 eV. Its barrier is r²SCAN's highest saddle over the start, with no zero-point energy or correction for images. Where it has several, those within 0.1 eV of that one were tested too, and some lower ones, as where its prefactor is large. Its rate adds the waiting time over any of them that lengthens the wait by a quarter or more in some method. An untested one may still be the slowest. A rate is along that one way, and counts no time in any minimum but the start. A hop's end may fall further. A single hop may be undone, so these aren't the activation energies of diffusion. Climbing-image nudged elastic bands (NEBs) ran towards the likeliest neighbouring minima. A saddle was sought at each hump, and any that converged was relaxed down both sides, until saddles, or NEBs with no hump, joined the two ends, or a few rounds had run. The lowest hops found are given, with each sort of end in turn. Rates are from harmonic transition-state theory with quantum modes and no thermal expansion, times Skodje and Truhlar's tunnelling factor for a parabolic barrier. A prefactor is one saddle's rate divided by exp(−barrier/kT), so it includes the zero-point energy, which the barrier leaves out. Every method's rate has r²SCAN's prefactor, in which any other mode within 15 cm⁻¹ of zero counts as 15. The modes are the whole cell's, at the lower cutoff. Structures and charges are r²SCAN's. In, Ga and Zn count as bonded to O within 2.65, 2.35 and 2.5 Å, and to H within 2.45, 2.2 and 2.25. A bond to O is broken or made if it passes that by 0.15 Å on both sides. Coordinates are in Å from the O, the vacant site, the H or the middle of two H.", "film's_making": "The film is modelled by 8 cubic, periodic and stoichiometric cells of 168 atoms, with no surface and no hydrogen of their own. A learned potential cooled each from a melt, at 10 K/ps from 1,900 to 700 K, at no pressure. r²SCAN relaxed the cells to zero pressure, though a cube keeps a shear stress of about 1 GPa, and aged them: it put a vacancy (neutral, and +2) or a proton at each O, or a hydride beside each metal atom, relaxed, undid that and relaxed again, and kept any form that was over 0.04 eV lower with no O–O or metal–metal bond. A wider search can still find lower ones. A sputtered or ALD film isn't made so, and its structure may differ.", "known_errors": "At 34 sites r²SCAN's search was repeated with twice the effort and another seed. Of their 50 lowest barriers, 37 stayed within 0.05 eV. The rest moved by a median of 24%, and three several-fold, mostly as the defect began in another form. At the full cutoff and with opposite finite differences, 12 hops' r²SCAN prefactors moved by 0.08 of a decade (root mean square; 20%), but the harmonic approximation itself wasn't tested. Converged again in cells eight times as large, in r²SCAN at the lower cutoff, 61 barriers moved by 0.10 eV (root mean square; 12% of their mean), and most where the defect rearranges the film widely. Nine more had saddles whose filled level lay over r²SCAN's conduction edge or within 0.3 eV of it, and at least four of those ionised. Even with their electrons kept at the defect, the nine fell by 25% on average (17% in HSE06 at those structures), and two by over 75%. At the same structures, 31 r²SCAN barriers differed in VASP by 0.05 eV (root mean square; 6%). Against the RPA at the same structures, 36 barriers of defects with H were on average 12% lower in r²SCAN, and 7 to 8% in HSE06 and DD-PBE0, while HISS's scattered by 12%. For 24 of bare vacancies, the root mean square difference was 5% in HSE06 and DD-PBE0, 10% in r²SCAN and 14% in HISS. ", "lab_check": "We found no measured barrier or rate that is known to be this defect's, so these values are unchecked. Models of films' anneals and transistors' drift that were built on like calculations have missed their tests against measurements.", "cell": {"atoms": "In42 Ga14 Zn14 O98", "side_Å": 12.91, "film's_density_g/cm³": 6.27}, "site": "cell 7, site 115 (In2GaZn), an O that was chosen at random, apart from its cell's others", "charges": [{"charge": "+2", "start": {"vacant_O_site_in_the_perfect_film,_which_isn't_the_chosen_one": {"its_metals_(and_how_many_O_each_has)": "Ga at 1.94 Å (5 O), In at 2.06 Å (6 O), In at 2.12 Å (6 O)", "Bader_charge_e": -1.3, "electron's_potential_energy_over_the_mean_at_O_eV": 0.56}}, "search": "33 relaxations at neighbouring places, 98 NEBs and 100 saddles", "hops": [{"hop": "the vacancy moves", "saddles_on_the_way": 4, "at_the_highest": "a rearrangement on the way", "film's_change": {"furthest_move": "O by 1.99 Å", "move_over_0.5_Å": "10 O, 1 Zn and 4 In", "bonds_broken": "8 In–O and 2 Zn–O", "bonds_made": "7 In–O, 3 Ga–O and 3 Zn–O"}, "saddle": {"its_unstable_mode_moves_most": "Zn", "moving_O's_metals": "Zn at 1.92 Å (4 O), In at 2.13 Å (6 O), In at 2.15 Å (6 O), In at 2.40 Å (5 O)", "atoms_within_3.5_Å_of_the_moving_O_xyz": "O 0.00 0.00 0.00; Zn 0.92 0.80 -1.48; In -2.05 0.54 0.18; In 1.15 -1.78 -0.35; In 0.14 -0.31 2.38; O -1.85 -0.83 1.82; O 2.70 -0.15 -0.83; O 1.86 -1.32 1.69; O -1.67 1.70 -1.57; O -2.62 -1.54 -0.83; O 0.15 -2.36 -2.17; O -0.07 -3.14 0.75; O 2.34 1.98 1.10; Zn -1.56 -1.66 -2.53", "imaginary_wavenumber_cm⁻¹": 54}, "end": {"metals_about_the_emptied_site": "In3Ga"}, "end_over_the_start_eV": {"r²SCAN": -0.09, "HSE06": -0.03, "DD-PBE0": -0.02, "HISS": 0.14, "HSE06, relaxed": -0.02}, "barrier_eV": {"r²SCAN": 0.58, "HSE06": 0.66, "DD-PBE0": 0.68, "HISS": 0.92, "HSE06, relaxed": 0.68}, "barrier's_range_across_methods": {"eV": 0.34, "percent_of_their_mean": 48}, "zero-point_change_eV": -0.08, "other_saddles_that_slow_it": [{"over_r²SCAN's_highest_eV": {"r²SCAN": -0.04, "HSE06": -0.04, "DD-PBE0": -0.05, "HISS": -0.13}, "imaginary_wavenumber_cm⁻¹": 117, "zero-point_change_eV": -0.06, "prefactor_THz": {"100 °C": 20.0, "250 °C": 16.0, "400 °C": 14.0}}], "rates": {"100 °C": {"prefactor_THz": 27.0, "log10_of_the_rate_per_second": {"r²SCAN": 5.4, "HSE06": 4.3, "DD-PBE0": 4.1, "HISS": 0.9, "HSE06, relaxed": 4.1}, "range_in_decades": 4.5}, "250 °C": {"prefactor_THz": 19.0, "log10_of_the_rate_per_second": {"r²SCAN": 7.5, "HSE06": 6.7, "DD-PBE0": 6.5, "HISS": 4.3, "HSE06, relaxed": 6.6}, "range_in_decades": 3.1}, "400 °C": {"prefactor_THz": 16.0, "log10_of_the_rate_per_second": {"r²SCAN": 8.6, "HSE06": 8.1, "DD-PBE0": 7.9, "HISS": 6.2, "HSE06, relaxed": 7.9}, "range_in_decades": 2.4}}, "notes": ["Its rates count the other saddle given too, while the barrier and the prefactor beside them are those of r²SCAN's highest alone. A height over it is from single points at both saddles, as the search left them, with spin tested only at a narrow gap. Relaxed HSE06 takes HSE06's."]}, {"hop": "the vacancy moves", "saddles_on_the_way": 4, "film's_change": {"furthest_move": "O by 1.90 Å", "move_over_0.5_Å": "4 O, 2 In and 1 Ga", "bonds_broken": "4 In–O and 1 Zn–O", "bonds_made": "5 In–O, 3 Ga–O and 1 Zn–O"}, "saddle": {"its_unstable_mode_moves_most": "O", "moving_O's_metals": "Ga at 1.76 Å (4 O), In at 2.07 Å (6 O)", "atoms_within_3.5_Å_of_the_moving_O_xyz": "O 0.00 0.00 0.00; Ga 1.13 -1.06 -0.83; In -1.87 0.42 0.77; O 0.04 -1.90 -2.09; O -0.84 1.54 2.26; O -1.64 2.27 -0.58; O 2.58 0.11 -1.33; O -1.45 -1.03 2.35; O 1.19 2.71 0.38; In -1.33 1.27 -2.46; In 1.26 1.67 2.28; O 1.90 -2.67 -0.28; Zn 0.30 -1.79 2.80; In 2.11 2.26 -1.54", "imaginary_wavenumber_cm⁻¹": 113}, "end": {"metals_about_the_emptied_site": "In2GaZn"}, "end_over_the_start_eV": {"r²SCAN": 0.54, "HSE06": 0.6, "DD-PBE0": 0.61, "HISS": 0.73, "HSE06, relaxed": 0.6}, "barrier_eV": {"r²SCAN": 0.81, "HSE06": 0.88, "DD-PBE0": 0.9, "HISS": 1.05, "HSE06, relaxed": 0.9}, "barrier's_range_across_methods": {"eV": 0.24, "percent_of_their_mean": 26}, "zero-point_change_eV": -0.06, "rates": {"100 °C": {"prefactor_THz": 12.0, "log10_of_the_rate_per_second": {"r²SCAN": 2.1, "HSE06": 1.2, "DD-PBE0": 1.0, "HISS": -1.1, "HSE06, relaxed": 0.9}, "range_in_decades": 3.2}, "250 °C": {"prefactor_THz": 9.0, "log10_of_the_rate_per_second": {"r²SCAN": 5.1, "HSE06": 4.5, "DD-PBE0": 4.3, "HISS": 2.8, "HSE06, relaxed": 4.3}, "range_in_decades": 2.3}, "400 °C": {"prefactor_THz": 8.0, "log10_of_the_rate_per_second": {"r²SCAN": 6.8, "HSE06": 6.3, "DD-PBE0": 6.2, "HISS": 5.0, "HSE06, relaxed": 6.2}, "range_in_decades": 1.8}}}, {"hop": "the vacancy moves", "saddles_on_the_way": 7, "at_the_highest": "a rearrangement on the way", "film's_change": {"furthest_move": "O by 4.05 Å", "move_over_0.5_Å": "5 O, 1 Zn and 1 In", "bonds_broken": "7 In–O, 2 Ga–O and 1 Zn–O", "bonds_made": "6 In–O, 3 Ga–O and 1 Zn–O"}, "saddle": {"its_unstable_mode_moves_most": "In", "moving_O's_metals": "In at 2.06 Å (6 O), In at 2.28 Å (5 O), In at 2.33 Å (6 O)", "atoms_within_3.5_Å_of_the_moving_O_xyz": "O 0.00 0.00 0.00; In 0.96 1.44 1.13; In 1.30 -1.69 -0.81; In -1.49 -1.78 -0.02; O 0.32 -2.54 0.89; O -0.30 1.42 -2.40; In -2.41 1.48 0.01; O -0.43 -2.04 -1.97; O -2.64 -0.28 -1.13; O -1.08 2.35 1.59; O 1.16 0.10 2.82; Zn 0.40 -1.62 2.64; In -1.27 -0.29 -2.99; O 2.87 -0.47 -1.50", "imaginary_wavenumber_cm⁻¹": 72}, "end": {"metals_about_the_emptied_site": "In4"}, "end_over_the_start_eV": {"r²SCAN": 0.22, "HSE06": 0.28, "DD-PBE0": 0.3, "HISS": 0.48, "HSE06, relaxed": 0.26}, "barrier_eV": {"r²SCAN": 1.01, "HSE06": 1.12, "DD-PBE0": 1.14, "HISS": 1.43, "HSE06, relaxed": 1.11}, "barrier's_range_across_methods": {"eV": 0.42, "percent_of_their_mean": 36}, "zero-point_change_eV": -0.09, "other_saddles_that_slow_it": [{"over_r²SCAN's_highest_eV": {"r²SCAN": 0.0, "HSE06": 0.0, "DD-PBE0": 0.0, "HISS": -0.02}, "imaginary_wavenumber_cm⁻¹": 90, "zero-point_change_eV": -0.08, "prefactor_THz": {"100 °C": 130.0, "250 °C": 91.0, "400 °C": 79.0}}, {"over_r²SCAN's_highest_eV": {"r²SCAN": -0.03, "HSE06": -0.03, "DD-PBE0": -0.03, "HISS": -0.07}, "imaginary_wavenumber_cm⁻¹": 94, "zero-point_change_eV": -0.07, "prefactor_THz": {"100 °C": 44.0, "250 °C": 33.0, "400 °C": 29.0}}], "rates": {"100 °C": {"prefactor_THz": 290.0, "log10_of_the_rate_per_second": {"r²SCAN": 0.1, "HSE06": -1.4, "DD-PBE0": -1.8, "HISS": -5.3, "HSE06, relaxed": -1.3}, "range_in_decades": 5.4}, "250 °C": {"prefactor_THz": 210.0, "log10_of_the_rate_per_second": {"r²SCAN": 3.8, "HSE06": 2.7, "DD-PBE0": 2.5, "HISS": -0.1, "HSE06, relaxed": 2.8}, "range_in_decades": 3.9}, "400 °C": {"prefactor_THz": 180.0, "log10_of_the_rate_per_second": {"r²SCAN": 5.9, "HSE06": 5.0, "DD-PBE0": 4.8, "HISS": 2.9, "HSE06, relaxed": 5.1}, "range_in_decades": 3.0}}, "notes": ["Its rates count the other saddles given too, while the barrier and the prefactor beside them are those of r²SCAN's highest alone. A height over it is from single points at both saddles, as the search left them, with spin tested only at a narrow gap. Relaxed HSE06 takes HSE06's."]}]}, {"charge": "0", "start": {"vacant_O_site_in_the_perfect_film": {"its_metals_(and_how_many_O_each_has)": "Ga at 1.80 Å (4 O), In at 2.14 Å (6 O), In at 2.16 Å (6 O), Zn at 2.23 Å (5 O)", "Bader_charge_e": -1.32, "electron's_potential_energy_over_the_mean_at_O_eV": -0.09}, "trapped_electrons": {"of_the_highest_filled_level": "Ga with 3 O has 27% (and gains 0.84 e), In with 4 O has 5% (and gains 0.18 e)", "closest_of_those_metals": "Ga–In at 2.80 Å, against 2.95 in the perfect film"}}, "search": "12 relaxations at neighbouring places, 10 NEBs and 15 saddles", "ionising": "It can give electrons to the conduction band. In r²SCAN the lowest such way found has its top 0.19 eV over the start. That is only an upper bound, and has no rate, since the band lies well over its true edge at this k-point.", "hops": "None with a converged saddle and its electrons trapped all the way was found within about 3.5 eV, which doesn't show that there is none."}], "note_on_the_runs": "A run of rough relaxations has up to four, with the time of all and the steps of the longest.", "run_times": ["rough r²SCAN relaxations of a search, in our DFT code, 17 runs (167 atoms): 195 to 559 s each on 8 vCPUs (AMD EPYC).", "rough r²SCAN bands, with their saddles and descents, in our DFT code, 108 runs (167 atoms): 115 to 2,082 s each on 8 vCPUs (AMD EPYC, Intel Xeon).", "r²SCAN saddle search and single point, in our DFT code, 4 runs (167 atoms): 270 to 974 s each on 8 vCPUs (AMD EPYC, Intel Xeon).", "single points in HSE06, DD-PBE0, HISS, with the search for lower states, in our DFT code, 4 runs (167 atoms): 36 to 58 s each on one H200.", "HSE06 saddle search and single point, in our DFT code, 2 runs (167 atoms): 27 to 34 s each on one H200.", "r²SCAN relaxation and single point, in our DFT code, 3 runs (167 atoms): 219 to 489 s each on 8 vCPUs (AMD EPYC, Intel Xeon).", "HSE06 relaxation and single point, in our DFT code, 2 runs (167 atoms): 20 to 24 s each on one H200.", "the whole cell's rough r²SCAN force constants, by finite differences, in our DFT code, 5 runs (167 atoms): 188 to 217 s each on one H100.", "the whole cell's rough r²SCAN force constants, by finite differences, in our DFT code, 2 runs (167 atoms): 172 to 174 s each on one H200.", "single points in HSE06, DD-PBE0, HISS, with the search for lower states, in our DFT code, 2 runs (167 atoms): 39 to 42 s each on one H100.", "HSE06 saddle search and single point, in our DFT code (167 atoms): 38 s on one H100.", "HSE06 relaxation and single point, in our DFT code (167 atoms): 30 s on one H100.", "single points in r²SCAN, HSE06, DD-PBE0, HISS, with the search for lower states, in our DFT code, 5 runs (167 atoms): 41 to 58 s each on one H100."]}